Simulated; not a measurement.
{"series": "Diffusion of Cl in place of Al, with one Al vacancy, along grain boundaries of IrAl (CsCl type)", "what_changes": "the boundary", "about": "These values are gathered from the members' own records, and the series may have further members that aren't given here. A pair of members is compared in the methods that have both. The methods disagree on it if two put it in opposite orders, each by more than any stated margin, and it's otherwise too close to tell if one is within that margin. Signs are counted likewise. A percentage is null where the mean size is within the margin. Agreement between methods doesn't show that they're right.", "quantities": [{"quantity": "migration barrier in the easiest direction, in eV", "methods_and_checks": ["r²SCAN forms and saddles in the DFT code, from a learned potential's search, with the other methods as single points on those structures, scaled to their own lattices. They're at 0 K, with one defect in a small periodic cell. Each migration barrier counts from the lowest state in its own cell, so a boundary that binds the mover can have a higher one than the crystal and still carry more. A migration barrier leaves out the cost of forming the defect. Antisites weren't sought beside a guest, while one of the host's own defects stands for any small group that was found with that atom less or more. Too few measurements could be compared to pass or fail our migration barriers in conducting compounds. The mean error of r²SCAN was 1.56 eV for 3 loosely measured activation energies of guests in films of TiN (205% of their size, with all of ours too high). Such measurements disagree widely, and a film may have open gaps between its grains."], "members": [{"member": "Σ3 (112)[1-10] symmetric tilt boundary", "r²SCAN": 2.57, "PBEsol": 2.58, "RPBE": 2.24}, {"member": "Σ5 (310)[001] symmetric tilt boundary", "r²SCAN": 2.12, "PBEsol": 2.14, "RPBE": 1.81}, {"member": "Σ3 (111)[1-10] symmetric tilt boundary", "r²SCAN": 1.59, "PBEsol": 1.5, "RPBE": 1.49}], "agreement": {"margin": 0.05, "all methods": {"on_each_member's_sign": {"agree": 3, "disagree": 0}, "on_each_pair's_order": {"agree": 3, "disagree": 0}}, "PBEsol against r²SCAN": {"on_each_member's_sign": {"agree": 3, "disagree": 0}, "on_each_pair's_order": {"agree": 3, "disagree": 0}, "mean_difference": -0.02, "mean_absolute_difference_as_percent_of_the_mean_size": 1.9, "mean_absolute_difference_in_changes_between_members_as_percent_of_their_mean_size": 11.2}, "RPBE against r²SCAN": {"on_each_member's_sign": {"agree": 3, "disagree": 0}, "on_each_pair's_order": {"agree": 3, "disagree": 0}, "mean_difference": -0.247, "mean_absolute_difference_as_percent_of_the_mean_size": 11.8, "mean_absolute_difference_in_changes_between_members_as_percent_of_their_mean_size": 23.5}}}, {"quantity": "segregation energy of the lowest state, in eV (negative where it's bound)", "methods_and_checks": ["r²SCAN forms and saddles in the DFT code, from a learned potential's search, with the other methods as single points on those structures, scaled to their own lattices. They're at 0 K, with one defect in a small periodic cell. Each migration barrier counts from the lowest state in its own cell, so a boundary that binds the mover can have a higher one than the crystal and still carry more. A migration barrier leaves out the cost of forming the defect. Antisites weren't sought beside a guest, while one of the host's own defects stands for any small group that was found with that atom less or more. Too few measurements could be compared to pass or fail our migration barriers in conducting compounds. The mean error of r²SCAN was 1.56 eV for 3 loosely measured activation energies of guests in films of TiN (205% of their size, with all of ours too high). Such measurements disagree widely, and a film may have open gaps between its grains. The perfect crystal's energy, from which a segregation energy counts, is corrected to a cell of 432 sites, by r²SCAN's change there, in every method. "], "members": [{"member": "Σ3 (112)[1-10] symmetric tilt boundary", "r²SCAN": -0.43, "PBEsol": -0.29, "RPBE": -0.25}, {"member": "Σ5 (310)[001] symmetric tilt boundary", "r²SCAN": -2.31, "PBEsol": -2.25, "RPBE": -2.03}, {"member": "Σ3 (111)[1-10] symmetric tilt boundary"}]}, {"quantity": "migration barrier in the easiest direction less the perfect crystal's, in eV", "methods_and_checks": ["r²SCAN forms and saddles in the DFT code, from a learned potential's search, with the other methods as single points on those structures, scaled to their own lattices. They're at 0 K, with one defect in a small periodic cell. Each migration barrier counts from the lowest state in its own cell, so a boundary that binds the mover can have a higher one than the crystal and still carry more. A migration barrier leaves out the cost of forming the defect. Antisites weren't sought beside a guest, while one of the host's own defects stands for any small group that was found with that atom less or more. Too few measurements could be compared to pass or fail our migration barriers in conducting compounds. The mean error of r²SCAN was 1.56 eV for 3 loosely measured activation energies of guests in films of TiN (205% of their size, with all of ours too high). Such measurements disagree widely, and a film may have open gaps between its grains."], "members": [{"member": "Σ3 (112)[1-10] symmetric tilt boundary", "r²SCAN": 0.1, "PBEsol": 0.27}, {"member": "Σ5 (310)[001] symmetric tilt boundary", "r²SCAN": -0.35, "PBEsol": -0.18, "RPBE": -0.35}, {"member": "Σ3 (111)[1-10] symmetric tilt boundary"}]}, {"quantity": "activation energy of that mover's dilute flux in the easiest direction less the perfect crystal's, in eV (with the segregation energy counted)", "methods_and_checks": ["r²SCAN forms and saddles in the DFT code, from a learned potential's search, with the other methods as single points on those structures, scaled to their own lattices. They're at 0 K, with one defect in a small periodic cell. Each migration barrier counts from the lowest state in its own cell, so a boundary that binds the mover can have a higher one than the crystal and still carry more. A migration barrier leaves out the cost of forming the defect. Antisites weren't sought beside a guest, while one of the host's own defects stands for any small group that was found with that atom less or more. Too few measurements could be compared to pass or fail our migration barriers in conducting compounds. The mean error of r²SCAN was 1.56 eV for 3 loosely measured activation energies of guests in films of TiN (205% of their size, with all of ours too high). Such measurements disagree widely, and a film may have open gaps between its grains. The perfect crystal's energy, from which a segregation energy counts, is corrected to a cell of 432 sites, by r²SCAN's change there, in every method. "], "members": [{"member": "Σ3 (112)[1-10] symmetric tilt boundary", "r²SCAN": -0.33, "PBEsol": -0.02, "RPBE": -0.17}, {"member": "Σ5 (310)[001] symmetric tilt boundary", "r²SCAN": -2.66, "PBEsol": -2.42, "RPBE": -2.38}, {"member": "Σ3 (111)[1-10] symmetric tilt boundary"}]}]}